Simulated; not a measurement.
{"formula": "AgBOF2", "space_group": "P2_1/c", "property": "band gap", "method": {"name": "HSE06, without phonons or spin–orbit coupling, but for the values that name the coupling", "program": "dft", "known_error": "In our tests on crystals other than halides to which it gave 4 to 6 eV, HSE06 missed 14 measured band gaps by 0.4 eV on average, nearly always too narrow, and 28 edges of absorption by as much, either way."}, "notes": ["HSE06's band edges were sought on its k-mesh, at points where the ground state's bands lie at or near their edges, and where its own levels pointed to a narrower gap. So a place that symmetry doesn't fix is usually taken from those bands, and is only rough.", "Coordinates of k are in the reciprocal axes of the conventional cell."], "structure": {"cell": {"a": 9.39, "b": 6.569, "c": 14.519, "beta": 128.65}, "sites": [["Ag", "4e", 0.1029, 0.0763, 0.4159], ["Ag", "4e", 0.2883, 0.5699, 0.581], ["Ag", "4e", 0.3224, 0.7527, 0.843], ["B", "4e", 0.1052, 0.1066, 0.1805], ["B", "4e", 0.2976, 0.1266, 0.6881], ["B", "4e", 0.3593, 0.2437, 0.8736], ["O", "4e", 0.1873, 0.1949, 0.134], ["O", "4e", 0.2239, 0.0976, 0.3079], ["O", "4e", 0.3455, 0.0821, 0.8016], ["F", "4e", 0.0472, 0.5941, 0.6341], ["F", "4e", 0.0618, 0.7144, 0.3635], ["F", "4e", 0.1994, 0.5477, 0.1113], ["F", "4e", 0.3431, 0.1593, 0.9578], ["F", "4e", 0.4569, 0.146, 0.6972], ["F", "4e", 0.4602, 0.669, 0.0565]], "relaxed_in": "r²SCAN", "starting_structure": "a guess, made by putting other elements into another crystal's structure, and relaxing or resizing it with learned potentials"}, "values": {"band_gap_eV": 4.22, "gap_type": "indirect", "valence_top_at": "near k = (0.5, 0.42, 0)", "conduction_bottom_at": "Γ", "least_direct_gap_eV": 4.28, "least_direct_gap_at": "Γ", "band_gap_with_spin_orbit_eV": 4.16}, "ground_state": {"method": "r²SCAN", "program": "dft", "energy_above_hull_meV_per_atom": 0, "band_gap_eV": 2.76, "magnetic_order": "none"}, "notes_on_the_results": {"notes": ["The gap with spin–orbit coupling is HSE06's, less the 0.06 eV that the coupling takes from the gap in r²SCAN on this structure."]}, "run_times": {"this_property": ["HSE06 single point with band energies (60 atoms, 18 k-points, bands at 7 k-points): 39 s on 32 vCPUs (AMD EPYC).", "r²SCAN+SOC single point with band energies (60 atoms, 18 k-points, with a search for the band edges over many further k-points): 76 s on 16 vCPUs (Intel Xeon).", "Together these used 41 vCPU-minutes.", "Of these, the runs added for a study of the band edges with spin–orbit coupling (methods run: r²SCAN+SOC) used 20 vCPU-minutes.", "A calculation may also rest on runs that weren't added for it."]}}